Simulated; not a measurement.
{"material": "F-43m BN(110) on P4₂/nmc HfO₂(100)", "family": "junctions of semiconductors and insulators", "design": {"substrate": "HfO2 P4_2/nmc", "film": "BN F-43m", "fit": 1}, "method": "One abrupt interface between two stoichiometric slabs in vacuum, at 0 K, with the film strained to the substrate. Indices are on the axes of each space group's standard setting. Each crystal was relaxed beforehand in r²SCAN+rVV10 in VASP. The learned potential PET-MAD ranked its faces and endings, and with D3 chose the arrangement, and but for magnetic metals and some other magnets set the film's thinning and inner displacements and each slab's far face, which DFT holds as they are. r²SCAN+rVV10 in our DFT code (PAW, 480 eV, dipole correction) relaxed up to 6 Å on each side of the interface, and the same atoms of each slab alone, for up to three pairs of endings. The values are those of the pair with the highest work of separation less the cost of its two cuts, which is the potential's less what the bare slabs gain in DFT. Band edges are those of the unstrained bulk crystals in HSE06, plus any spin–orbit shift from r²SCAN in VASP, lined up by the atoms' potentials in each slab's middle, and followed to the interface along any field there.", "check_against_measurements": {"summary": "The valence offsets were compared with published measurements on 103 pairs, whatever face was measured, and the conduction offsets on 40, many of them derived from measured gaps. They were 0.91 and 0.93 eV off (root mean square). Half of the valence offsets were within 0.38 eV, but 19 missed by over 1 eV, and the worst by 3.9 eV. Sorted afterwards, those with a face that is said to be made neutral by a partly filled plane, or with a warning of a field, did no better than predicting no change, and those with a gap of over 6 eV were about 1.2 eV off. The work and the dipole are unchecked. About a fifth of the library was added after this comparison: most of its magnets, ordered alloys and semimetals, every crystal of over 24 atoms, and those with Pr, Nd or a noble gas.", "properties": {"valence offset": {"bar": "missed, with a mean error in a change of 0.92 eV, against a bar of 0.35 and 1.76 for predicting no change", "least_change_taken_as_resolved": "0.95 eV"}, "conduction offset": {"bar": "missed, with a mean error in a change of 0.70 eV, against a bar of 0.35 and 1.42 for predicting no change", "least_change_taken_as_resolved": "0.95 eV"}}}, "known_limit": "Our DFT code often warns that a k-mesh, which is shifted off Γ, lacks the crystal's symmetry. For 107 bulk crystals with that warning, the HSE06 gaps were within 0.1 eV of VASP's. Its effect on the slabs is untested.", "warnings": ["Nothing tests how far the two crystals would react in time, or whether this interface could be grown. Other faces, endings or oxygen contents can give very different values."], "substrate": {"formula": "HfO2", "space_group": "P4_2/nmc", "lattice_lengths_A": [3.564, 3.564, 5.152], "face": "(100)", "cells_in_the_ending": 1, "outer_planes_before_relaxing": "HfO₂, HfO₂ at 1.8 Å", "on_the_relaxed_bare_face": "each element's outermost atom lies at a depth of 0.0 Å for O and 0.3 Å for Hf", "hse06_gap_eV": 6.3, "r2scan_rvv10_gap_without_spin_orbit_coupling_eV": 5.16, "spin_orbit_coupling_included": true, "bare_ionisation_energy_eV": 7.19, "bare_electron_affinity_eV": 0.88}, "film": {"formula": "BN", "space_group": "F-43m", "lattice_lengths_A": [3.611, 3.611, 3.611], "face": "(110)", "cells_in_the_ending": 1, "outer_planes_before_relaxing": "BN, BN at 1.3 Å, BN at 2.6 Å", "on_the_relaxed_bare_face": "each element's outermost atom lies at a depth of 0.0 Å for N and 0.2 Å for B", "note": "The lattice lengths are the unstrained crystal's, and the bare levels the strained film's.", "hse06_gap_eV": 5.79, "r2scan_rvv10_gap_without_spin_orbit_coupling_eV": 4.96, "spin_orbit_coupling_included": false, "bare_ionisation_energy_eV": 7.97, "bare_electron_affinity_eV": 2.18}, "fit": "2 cells of BN(110) on 1 of HfO₂(100), with [001] along [010], in 18.4 Å² and 77 atoms; the film is strained by +0.9% and −1.3% in the plane and +0.4% along its normal", "values": {"valence_offset_eV": 1.76, "conduction_offset_eV": 1.25, "work_of_separation_J_per_m2": 2.49, "shortest_distance_across_A": 1.55, "interface_dipole_eV": 2.55, "alignment": "staggered (type II), with the lower conduction edge in HfO₂ and the higher valence edge in BN"}, "standard_errors": {}, "definitions": {"valence_offset_eV": "The film's valence edge less the substrate's.", "conduction_offset_eV": "The film's conduction edge less the substrate's.", "work_of_separation_J_per_m2": "The energy to part the interface into two relaxed slabs, with the film still strained.", "shortest_distance_across_A": "The shortest distance between an atom of the substrate and one of the film.", "interface_dipole_eV": "How far joining raises the film's levels against the substrate's, from where a common vacuum level puts them."}, "search": ["the learned potential PET-MAD, with D3's dispersion, relaxed 32 placings, and has a work of separation of 2.49 J/m² for this one", "HfO₂ ends, before relaxing and in one cell of its face, in HfO₂, HfO₂ at 1.8 Å", "BN ends, before relaxing and in one cell of its face, in BN, BN at 1.3 Å, BN at 2.6 Å"], "other_endings": [], "bonding": "shortest distance across 1.55 Å (B–O, the film's atom first); contacts within 1.17 times their covalent radii and 0.7 Å of both atoms' shortest: B–O 5.4 per nm² at 1.55 Å, N–Hf 5.4 per nm² at 2.11 Å, B–Hf 5.4 per nm² at 2.69 Å", "structure": {"cell_A": [[3.564, 0.0, 0.0], [0.0, 5.152, 0.0], [0.0, 0.0, 46.08]], "symbols": "Hf O O Hf O O Hf O O Hf O O Hf O O Hf O O Hf O O Hf O O Hf O O Hf O O Hf O O B N B N B N B N B N B N B N B N B N B N B N B N B N B N B N B N B N B N B N B N B N B N", "substrate_atoms": 33, "positions_from_the_learned_potential_A": [[3.56, 2.05, 7.12], [1.78, 0.91, 6.78], [1.78, 3.34, 6.85], [1.78, 4.68, 8.39], [0.0, 0.69, 8.64], [3.56, 3.31, 8.68], [0.0, 2.52, 10.61], [1.78, 1.57, 10.6], [1.78, 4.14, 10.45], [1.78, 0.0, 12.29], [0.0, 1.04, 12.29], [0.0, 3.61, 12.29], [0.0, 2.58, 14.07], [1.78, 1.54, 14.07], [1.78, 4.11, 14.07], [1.78, 0.0, 15.85], [0.0, 1.04, 15.85], [0.0, 3.61, 15.85], [0.0, 2.58, 17.63], [1.78, 1.54, 17.63], [1.78, 4.11, 17.63], [1.78, 0.0, 19.42], [0.0, 1.04, 19.42], [0.0, 3.61, 19.42], [0.0, 2.53, 21.12], [1.78, 1.55, 21.17], [1.78, 4.12, 21.23], [1.77, 4.93, 23.15], [3.56, 0.84, 22.94], [0.01, 3.5, 23.01], [3.49, 2.26, 24.56], [1.76, 1.29, 24.65], [1.88, 3.81, 25.02], [1.13, 1.32, 39.08], [0.48, 2.61, 39.3], [3.1, 2.61, 38.06], [2.23, 1.32, 38.04], [1.32, 1.32, 36.72], [0.43, 2.61, 36.73], [3.1, 2.61, 35.46], [2.21, 1.32, 35.46], [1.32, 1.32, 34.18], [0.43, 2.61, 34.18], [3.1, 2.61, 32.9], [2.21, 1.32, 32.9], [1.32, 1.32, 31.62], [0.43, 2.61, 31.62], [3.1, 2.61, 30.33], [2.21, 1.32, 30.33], [1.31, 1.32, 29.08], [0.43, 2.61, 29.07], [3.09, 2.63, 27.79], [2.22, 1.32, 27.79], [1.16, 1.29, 26.75], [0.45, 2.59, 26.58], [1.13, 3.9, 39.08], [0.48, 0.04, 39.3], [3.1, 0.04, 38.06], [2.23, 3.9, 38.04], [1.32, 3.9, 36.72], [0.43, 0.04, 36.73], [3.1, 0.03, 35.46], [2.21, 3.9, 35.46], [1.32, 3.9, 34.18], [0.43, 0.03, 34.18], [3.1, 0.03, 32.9], [2.21, 3.9, 32.9], [1.32, 3.9, 31.62], [0.43, 0.03, 31.62], [3.1, 0.03, 30.33], [2.21, 3.9, 30.33], [1.32, 3.9, 29.04], [0.43, 0.03, 29.07], [3.11, 0.02, 27.75], [2.22, 3.9, 27.74], [1.28, 3.94, 26.42], [0.45, 0.06, 26.53]], "relaxed_positions_A": [[3.56, 2.05, 7.12], [1.78, 0.91, 6.78], [1.78, 3.34, 6.85], [1.78, 4.68, 8.39], [0.0, 0.69, 8.64], [3.56, 3.31, 8.68], [0.0, 2.52, 10.61], [1.78, 1.57, 10.6], [1.78, 4.14, 10.45], [1.78, 0.0, 12.29], [0.0, 1.04, 12.29], [0.0, 3.61, 12.29], [0.0, 2.58, 14.07], [1.78, 1.54, 14.07], [1.78, 4.11, 14.07], [1.78, 0.0, 15.85], [0.0, 1.04, 15.85], [0.0, 3.61, 15.85], [0.0, 2.58, 17.63], [1.78, 1.54, 17.63], [1.78, 4.11, 17.63], [1.78, 0.0, 19.42], [0.0, 1.04, 19.42], [0.0, 3.61, 19.42], [-0.0, 2.53, 21.13], [1.78, 1.57, 21.12], [1.78, 4.13, 21.23], [1.77, 4.93, 23.16], [3.55, 0.85, 22.91], [0.01, 3.5, 23.01], [3.47, 2.26, 24.57], [1.75, 1.3, 24.62], [1.88, 3.82, 25.02], [1.13, 1.35, 39.09], [0.48, 2.63, 39.31], [3.1, 2.63, 38.07], [2.23, 1.34, 38.06], [1.32, 1.34, 36.73], [0.43, 2.63, 36.75], [3.1, 2.63, 35.48], [2.21, 1.34, 35.48], [1.32, 1.34, 34.19], [0.43, 2.63, 34.19], [3.1, 2.63, 32.91], [2.21, 1.34, 32.91], [1.32, 1.34, 31.63], [0.43, 2.63, 31.63], [3.1, 2.63, 30.35], [2.21, 1.34, 30.35], [1.31, 1.34, 29.09], [0.43, 2.63, 29.08], [3.09, 2.64, 27.79], [2.23, 1.33, 27.79], [1.17, 1.31, 26.75], [0.45, 2.61, 26.58], [1.13, 3.92, 39.09], [0.48, 0.06, 39.31], [3.1, 0.06, 38.07], [2.23, 3.92, 38.06], [1.32, 3.92, 36.73], [0.43, 0.06, 36.75], [3.1, 0.06, 35.48], [2.21, 3.92, 35.48], [1.32, 3.92, 34.19], [0.43, 0.06, 34.19], [3.1, 0.06, 32.91], [2.21, 3.92, 32.91], [1.32, 3.92, 31.63], [0.43, 0.06, 31.63], [3.1, 0.06, 30.35], [2.21, 3.92, 30.35], [1.32, 3.92, 29.05], [0.43, 0.05, 29.08], [3.11, 0.03, 27.76], [2.22, 3.92, 27.74], [1.28, 3.95, 26.44], [0.45, 0.08, 26.52]], "largest_force_eV_per_A": 0.203}, "run_times": ["structure search with the learned potential PET-MAD and D3 (77 atoms): 309 s on 16 vCPUs (AMD EPYC).", "r²SCAN+rVV10 potentials and edges of a bulk crystal in our DFT code, 2 runs (2 to 6 atoms): 4 to 5 s each on 16 vCPUs (AMD EPYC).", "HSE06 band edges of a bulk crystal in our DFT code, 2 runs (2 to 6 atoms): 6 to 7 s each on 16 vCPUs (AMD EPYC).", "r²SCAN+rVV10 relaxation of a slab in our DFT code, 3 runs (33 to 77 atoms): 23 to 548 s each on 16 vCPUs (AMD EPYC, Intel Xeon).", "r²SCAN+rVV10 single point of a slab in our DFT code, 3 runs (33 to 77 atoms): 13 to 59 s each on 16 vCPUs (AMD EPYC, Intel Xeon)."]}